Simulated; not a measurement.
{"formula": "PbRuF7", "space_group": "P-1", "property": "Bader charges", "method": {"name": "r²SCAN+rVV10, with Bader's analysis of the density", "program": "our DFT code", "known_error": "In our tests on over 100 crystals, our DFT code's and VASP's mean charges of an element differed by 0.01 e in the median, and by about 0.3 e at most, in perchlorates, where our DFT code's match a calculation with all the electrons."}, "notes": ["Sites are numbered by element in the order of the structure's list, and are given only where an element's atoms differ by 0.05 e or more.", "A Bader charge is not an oxidation state: in a salt it's usually smaller, and in an alloy it also counts how the atoms share the space.", "Our own script averages the atoms' charges, and gives any maximum of the density on a bond between two like atoms of a non-metal or metalloid to those atoms.", "The values leave out spin–orbit coupling.", "The remaining notes are on the crystal's structure and ground state.", "Without a U, the gap in r²SCAN+rVV10 of a compound with moments on an open d shell can be several times too narrow.", "The magnetic orders were compared without spin–orbit coupling, which is strong on Ru, and can change which is lowest.", "r²SCAN+rVV10 can choose the wrong magnetic order, or give one to a crystal that really has none."], "structure": {"cell": {"a": 4.646, "b": 7.303, "c": 7.463, "alpha": 106.45, "beta": 102.13, "gamma": 90.54}, "sites": [["Pb", "2i", 0.1702, 0.3517, 0.2925], ["Ru", "2i", 0.3509, 0.1848, 0.7831], ["F", "2i", 0.0519, 0.0573, 0.842], ["F", "2i", 0.1128, 0.1848, 0.5464], ["F", "2i", 0.2107, 0.4186, 0.8998], ["F", "2i", 0.2815, 0.5661, 0.5922], ["F", "2i", 0.3474, 0.685, 0.2735], ["F", "2i", 0.4153, 0.803, 0.9774], ["F", "2i", 0.484, 0.9501, 0.6707]], "relaxed_in": "r²SCAN+rVV10", "starting_structure": "a guess, made by putting other elements into another crystal's structure, and relaxing or resizing it with learned potentials"}, "values": {"mean_charges_e": {"Pb": 1.68, "Ru": 2.54, "F": -0.6}, "charges_of_unlike_sites_e": {"F1": -0.56, "F2": -0.59, "F3": -0.59, "F4": -0.76, "F5": -0.59, "F6": -0.58, "F7": -0.56}, "mean_basin_volumes_Å3": {"Pb": 20.6, "Ru": 9.1, "F": 12.7}}, "ground_state": {"method": "r²SCAN+rVV10", "program": "our DFT code", "energy_above_hull_meV_per_atom": 0, "magnetic_order": "antiferromagnetic"}, "run_times": {"this_property": ["Our DFT code, r²SCAN+rVV10 single point with Bader charges (36 atoms, 80 k-points, spin-polarised): 1.9 min on 16 vCPUs (Intel Xeon)."]}}